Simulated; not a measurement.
{"property": "how strain changes a point defect's energies", "host": "α-Al2O3", "formula": "Al2O3", "defect": "an interstitial Ir", "symbol": "Ir_i", "method": "Plane-wave PAW DFT, in a supercell of 190 sites with one k-point away from Γ, Gaussian smearing of 0.01 eV and no symmetry, at 0 K and without vibrations, dispersion or spin–orbit coupling. Each charge starts from its own lowest site, structure and spin, which a search of many sites, rebonded shapes and random moves had found in r²SCAN and HSE06, without strain. HSE06 relaxed the atoms to 0.005 eV/Å without strain, and to 0.01 at each strain of the series. DD-r²SCAN and r²SCAN each moved the atoms again, without strain. Each method has its own lattice and elastic constants, and its cutoff's middle is 510 eV in HSE06, 570 eV in DD-r²SCAN and 570 eV in r²SCAN. DD-r²SCAN is a dielectric-dependent global hybrid on r²SCAN, whose 32.2% of exact exchange is the inverse of r²SCAN's optical permittivity. G₀W₀ gives only the slope of the host's gap, on r²SCAN's orbitals and lattice and among 4×4×4 k-points. Each relaxed cell was searched for lower electronic states, with an open shell's net spin held. A strained one starts from the unstrained structure and magnetic order, so another form may come lower under strain. Dipoles come from the stress less the perfect supercell's, averaged over the defect's own symmetry. Charged formation energies have Kumagai and Oba's correction, with r²SCAN's static permittivity and its slope in the strain. Their dipoles take the band edge's own slope, in place of the program's estimated offset.", "known_error": "Against measurements, and as a share of their mean size, HSE06 missed the volumes of 12 dopants in Si, Ge, GaAs and diamond by 20% on average, the pressure shifts of 16 levels in Si, Ge, GaAs and InP by 19%, and the traceless dipoles of 6 defects in Si and diamond by 26%, with every clear sign right. Most of those levels' shifts are largely the band's own. No other host was checked, and so no oxide or nitride.", "definitions": "Strain and stress are positive in tension. The conventional cell's a lies along x and its b in the plane of x and y, and tensors are listed as xx, yy, zz, yz, xz and xy. The elastic dipole is minus the formation energy's slope in the strain, with the atoms' chemical potentials fixed. The relaxation volume is that energy's slope in the pressure, where 1 Å³ is 6.24 meV/GPa. It's the crystal's change of volume at a fixed number of sites. An atom's listed neighbours are only its nearest, and may leave out bonds that are over about a tenth longer. A charged defect's values depend on where its electrons go, and have the Fermi level tied to the valence band's top unless they name the conduction band. Where a strain splits either edge, dipoles and slopes take its mean, while the series takes the highest valence state and the lowest conduction one. Under biaxial strain the crystal is a film on the named plane with a free face, and under uniaxial stress a bar along the named direction with free sides, both by linear elasticity. Slopes are for the printed orientation under each equivalent plane or direction. The series takes at each sign the one that lowers the energy most, as if the defect could turn. Each charge is oriented and turned by itself, so the difference of two charges' printed slopes needn't be a level's. The values hold only for the printed form and its copies under the host's symmetry. Any form on an unlike site or along an unlike bond wasn't strained, though it can lie close in energy and have slopes of the other sign.", "notes": ["At the charge +3 the added Ir has taken a site of Al, and the atom between the sites is the Al that it ousted.", "At the charge +3: The search met a lower arrangement of the same atoms, as another defect or with the host rebuilt, so this one is only metastable.", "By the search it can also take the charge -2 and -1, at which it wasn't strained.", "All the methods share a supercell and k-point that needn't have the host's symmetry. Where an unpaired electron has nearly equal orbitals to choose from, that can pick one or turn the dipole."], "host_crystal": {"space_group": "R-3c", "a_b_c_Å": {"HSE06": [4.753, 4.753, 12.98], "DD-r²SCAN": [4.719, 4.719, 12.89], "r²SCAN": [4.759, 4.759, 12.996]}, "volume_per_atom_Å3": {"HSE06": 8.46, "DD-r²SCAN": 8.29, "r²SCAN": 8.5}, "bulk_modulus_GPa": {"HSE06": 258, "DD-r²SCAN": 277, "r²SCAN": 255}, "elastic_constants_in_HSE06_GPa": {"C11": 500, "C12": 166, "C13": 121, "C14": 21, "C24": -21, "C33": 503, "C44": 150, "C56": 21, "C66": 167}, "band_gap_eV": {"HSE06": 8.17, "DD-r²SCAN": 10.51, "r²SCAN": 7.15}, "gap_under_pressure_meV_per_GPa": {"HSE06": 51.3, "DD-r²SCAN": 50.2, "r²SCAN": 49.6, "G₀W₀": 56.8}, "dipole_to_add_per_unit_charge_for_the_conduction_band_in_HSE06_eV": [17.6, 17.6, 5.3, 0.0, 0.0, 0.0]}, "states": [{"charge": 3, "net_spin_μB": 0, "structure_in_HSE06": {"point_group_within_0.1_Å": "3", "in_words": "One Ir has 6 O at 1.96 to 2.06 Å, 1 Al at 2.26 Å, 1 Al at 2.56 Å and 3 Al at 2.83 Å, and lies 0.31 Å from a site of Al, which in the perfect crystal has 6 neighbours at a mean 1.91 Å. One Al lies between the sites, with 6 O at 1.84 to 1.93 Å, 1 Ir at 2.26 Å and 1 Al at 2.29 Å. The host's other largest moves are Al by 0.39 Å.", "nearest_atoms_Å": ["Al 0.00 0.00 1.13", "Ir 0.00 0.00 -1.13", "O -0.79 1.30 2.17", "O -0.73 -1.33 2.17", "O 1.52 0.04 2.17", "O 0.78 1.44 0.11", "O -1.64 -0.04 0.11", "O 0.86 -1.40 0.11", "O -0.84 -1.32 -2.31", "O 1.57 -0.07 -2.31", "O -0.73 1.39 -2.31", "Al 0.00 0.00 3.42", "Al 0.00 0.00 -3.69", "Al 2.45 -1.40 -1.35", "Al -2.44 -1.43 -1.35", "Al -0.01 2.83 -1.35"]}, "Bader_charges_and_volumes_in_HSE06": "Ir +1.28 e and 11.8 Å³; Al +2.56 e and 2.8 Å³; the perfect host's Al +2.59 e and 3.1 Å³; the perfect host's O -1.72 e and 12.0 Å³", "elastic_dipole_eV": {"HSE06": [15.8, 15.8, 60.7, 0.0, 0.0, 0.0], "DD-r²SCAN": [16.6, 16.6, 63.6, 0.0, 0.0, 0.0], "r²SCAN": [16.8, 16.8, 61.2, 0.0, 0.0, 0.0]}, "relaxation_volume_Å3": {"HSE06": 19.8, "DD-r²SCAN": 19.3, "r²SCAN": 20.4}, "relaxation_volume_with_the_Fermi_level_at_the_conduction_band_Å3": {"HSE06": 44.4, "DD-r²SCAN": 43.4, "r²SCAN": 44.3}, "slopes_of_the_formation_energy": {"meV_per_%_of_biaxial_strain": {"(0 0 1)": {"HSE06": -24, "DD-r²SCAN": -24, "r²SCAN": -46}}, "meV_per_%_of_strain_under_uniaxial_stress": {"[1 0 0], [0 1 0], [1 1 0]": {"HSE06": -8, "DD-r²SCAN": -9, "r²SCAN": -16}}}}, {"charge": 2, "net_spin_μB": 1, "structure_in_HSE06": {"point_group_within_0.04_Å": "-1", "in_words": "One Ir lies between the sites, with 4 O at 2.03 Å, 2 O at 2.22 Å, 2 Al at 2.29 Å and 6 Al at 2.86 to 2.87 Å. The host's other largest moves are Al by 0.37 Å and Al by 0.37 Å. The largest moments, in μB, are 0.64 on Ir, 0.14 on O and 0.14 on O.", "nearest_atoms_Å": ["Ir 0.00 0.00 0.00", "O -0.91 -1.46 -1.07", "O 0.91 1.46 1.07", "O 1.70 -0.05 -1.10", "O -1.70 0.05 1.10", "O -0.87 1.62 -1.24", "O 0.87 -1.62 1.24", "Al 0.03 -0.07 2.29", "Al -0.03 0.07 -2.29", "Al 0.03 -2.86 -0.20", "Al -2.45 -1.46 0.24", "Al 2.47 -1.42 0.28", "Al 2.45 1.46 -0.24", "Al -2.47 1.42 -0.28", "Al -0.03 2.86 0.20"]}, "Bader_charges_and_volumes_in_HSE06": "Ir +0.66 e and 12.9 Å³", "elastic_dipole_eV": {"HSE06": [19.8, 24.3, 45.7, -6.0, 3.1, -1.1], "DD-r²SCAN": [20.7, 25.5, 47.8, -6.2, 3.1, -1.3], "r²SCAN": [20.7, 25.4, 46.1, -6.2, 3.2, -1.1]}, "relaxation_volume_Å3": {"HSE06": 19.0, "DD-r²SCAN": 18.4, "r²SCAN": 19.6}, "relaxation_volume_with_the_Fermi_level_at_the_conduction_band_Å3": {"HSE06": 35.4, "DD-r²SCAN": 34.5, "r²SCAN": 35.5}, "slopes_of_the_formation_energy": {"meV_per_%_of_biaxial_strain": {"(0 0 1)": {"HSE06": -221, "DD-r²SCAN": -231, "r²SCAN": -243}}, "meV_per_%_of_strain_under_uniaxial_stress": {"[1 0 0]": {"HSE06": -59, "DD-r²SCAN": -62, "r²SCAN": -67}, "[0 1 0]": {"HSE06": -104, "DD-r²SCAN": -111, "r²SCAN": -113}, "[1 1 0]": {"HSE06": -69, "DD-r²SCAN": -72, "r²SCAN": -77}}}}, {"charge": 1, "net_spin_μB": 0, "structure_in_HSE06": {"point_group_within_0.1_Å": "1", "in_words": "One Ir lies between the sites, with 4 O at 2.00 to 2.10 Å, 1 Al at 2.20 Å, 1 O at 2.32 Å, 1 Al at 2.35 Å and 3 Al at 2.66 to 2.82 Å. The host's other largest moves are O by 0.49 Å, Al by 0.48 Å, O by 0.44 Å and Al by 0.31 Å.", "nearest_atoms_Å": ["Ir 0.00 0.00 0.00", "O -1.07 -1.39 -0.96", "O 1.76 0.10 -0.95", "O -1.71 0.23 1.16", "O 0.84 1.55 1.13", "Al -0.21 0.51 -2.13", "O 0.92 -1.39 1.61", "Al 0.01 0.13 2.35", "O -0.99 2.02 -1.17", "Al -0.05 -2.66 -0.08", "Al 2.38 -1.21 0.46", "Al -2.49 -1.27 0.36"]}, "Bader_charges_and_volumes_in_HSE06": "Ir +0.14 e and 14.5 Å³", "elastic_dipole_eV": {"HSE06": [23.8, 31.0, 41.2, -11.9, 7.8, -1.4], "DD-r²SCAN": [25.0, 32.8, 42.9, -12.5, 8.0, -1.5], "r²SCAN": [24.7, 31.7, 41.7, -11.7, 8.0, -1.4]}, "relaxation_volume_Å3": {"HSE06": 20.1, "DD-r²SCAN": 19.6, "r²SCAN": 20.7}, "relaxation_volume_with_the_Fermi_level_at_the_conduction_band_Å3": {"HSE06": 28.3, "DD-r²SCAN": 27.7, "r²SCAN": 28.7}, "slopes_of_the_formation_energy": {"meV_per_%_of_biaxial_strain": {"(0 0 1)": {"HSE06": -349, "DD-r²SCAN": -372, "r²SCAN": -367}}, "meV_per_%_of_strain_under_uniaxial_stress": {"[1 0 0]": {"HSE06": -97, "DD-r²SCAN": -104, "r²SCAN": -107}, "[0 1 0]": {"HSE06": -162, "DD-r²SCAN": -174, "r²SCAN": -169}, "[1 1 0]": {"HSE06": -107, "DD-r²SCAN": -115, "r²SCAN": -113}}}}], "levels": [{"transition": "(+3/+2)", "above_the_valence_band_eV": {"HSE06": 4.24, "DD-r²SCAN": 5.31, "r²SCAN": 3.37}, "growth_of_its_distance_from_the_valence_band_meV_per_GPa": {"HSE06": -5, "DD-r²SCAN": -5, "r²SCAN": -5}, "growth_of_its_distance_from_the_conduction_band_meV_per_GPa": {"HSE06": 56, "DD-r²SCAN": 55, "r²SCAN": 55}}, {"transition": "(+2/+1)", "above_the_valence_band_eV": {"HSE06": 4.55, "DD-r²SCAN": 5.81, "r²SCAN": 3.77}, "growth_of_its_distance_from_the_valence_band_meV_per_GPa": {"HSE06": 7, "DD-r²SCAN": 7, "r²SCAN": 7}, "growth_of_its_distance_from_the_conduction_band_meV_per_GPa": {"HSE06": 44, "DD-r²SCAN": 43, "r²SCAN": 43}}], "agreement_of_the_methods": "Each of the defect's volumes and slopes has 3 methods. Of the 20 that aren't close to zero, they agree on every sign, and their range is a median 6% of the largest size. They agree on the order of the charges' volumes.", "series_in_HSE06": {"hydrostatic_pressure": {"volume_change_%": [-1.5, 0.0, 1.5], "pressure_GPa": [3.99, 0.0, -3.74], "band_gap_eV": [8.369, 8.17, 7.973], "charge_+3": {"change_in_formation_energy_meV": [487, 0, -470], "the_same_at_the_conduction_band_meV": [1084, 0, -1061], "mean_distance_from_Ir_to_its_6_nearest_O_Å": [2.002, 2.009, 2.016]}, "charge_+2": {"change_in_formation_energy_meV": [466, 0, -452], "the_same_at_the_conduction_band_meV": [864, 0, -846], "mean_distance_from_Ir_to_its_6_nearest_O_Å": [2.085, 2.092, 2.099]}, "charge_+1": {"change_in_formation_energy_meV": [492, 0, -480], "the_same_at_the_conduction_band_meV": [691, 0, -677], "mean_distance_from_Ir_to_its_4_nearest_O_Å": [2.036, 2.043, 2.049]}, "(+3/+2)_above_the_valence_band_eV": [4.22, 4.26], "(+2/+1)_above_the_valence_band_eV": [4.578, 4.552, 4.523]}, "biaxial_strain_on_(0 0 1)": {"strain_%": [-2.0, -1.0, 0.0, 1.0, 2.0], "stress_GPa": [-13.01, -6.29, 0.0, 5.88, 11.37], "volume_change_per_unit_strain": 1.52, "band_gap_eV": [8.594, 8.408, 8.17, 7.843, 7.519], "rise_of_the_valence_top_beyond_its_mean_slope_meV": [222, 88, 0, -2, -6], "charge_+3": {"change_in_formation_energy_meV": [708, 285, 0, -30, -76], "the_same_at_the_conduction_band_meV": [1980, 999, 0, -1011, -2029], "mean_distance_from_Ir_to_its_6_nearest_O_Å": [1.997, 2.003, 2.009, 2.016, 2.022]}, "charge_+2": {"change_in_formation_energy_meV": [889, 398, 0, -224, -449], "the_same_at_the_conduction_band_meV": [1737, 874, 0, -878, -1751], "mean_distance_from_Ir_to_its_6_nearest_O_Å": [2.078, 2.085, 2.092, 2.1, 2.108]}, "charge_+1": {"change_in_formation_energy_meV": [902, 434, 0, -355, -718], "the_same_at_the_conduction_band_meV": [1326, 672, 0, -682, -1369], "mean_distance_from_Ir_to_its_4_nearest_O_Å": [2.025, 2.034, 2.043, 2.051, 2.06]}, "(+2/+1)_above_the_valence_band_eV": [4.565, 4.588, 4.552, 4.421, 4.283]}, "uniaxial_stress_along_[1 0 0]_unless_another_is_named": {"strain_%": [-1.0, 0.0, 1.0], "stress_GPa": [-4.3, 0.0, 4.23], "volume_change_per_unit_strain": 0.53, "band_gap_eV": [8.242, 8.17, 8.053], "rise_of_the_valence_top_beyond_its_mean_slope_meV": [40, 0, 0], "charge_+3": {"change_in_formation_energy_meV": [127, 0, -12], "the_same_at_the_conduction_band_meV": [343, 0, -363], "mean_distance_from_Ir_to_its_6_nearest_O_Å": [2.007, 2.009, 2.012]}, "charge_+2": {"direction": ["[1 0 0]", null, "[0 1 0]"], "change_in_formation_energy_meV": [136, 0, -107], "the_same_at_the_conduction_band_meV": [280, 0, -341], "mean_distance_from_Ir_to_its_6_nearest_O_Å": [2.09, 2.092, 2.095]}, "charge_+1": {"direction": ["[1 0 0]", null, "[0 1 0]"], "change_in_formation_energy_meV": [133, 0, -164], "the_same_at_the_conduction_band_meV": [205, 0, -281], "mean_distance_from_Ir_to_its_4_nearest_O_Å": [2.038, 2.043, 2.044]}, "(+2/+1)_above_the_valence_band_eV": [4.549, 4.552, 4.495]}}, "run_times": ["HSE06 relaxation and search for lower states of the perfect supercell, in the DFT code (190 atoms): 35 s on one H200.", "HSE06 relaxation and search for lower states, in the DFT code, 3 runs (191 atoms): 31 to 33 s each on one H100.", "HSE06 relaxations and searches for lower states under strain of the perfect supercell, in the DFT code (190 atoms): 43 s on one H100.", "HSE06 relaxations and searches for lower states under strain of the perfect supercell, in the DFT code, 3 runs (190 atoms): 38 to 74 s each on one H200.", "HSE06 relaxations and searches for lower states under strain, in the DFT code, 3 runs (191 atoms): 169 to 210 s each on one H100.", "DD-r²SCAN relaxation and search for lower states of the perfect supercell, in the DFT code (190 atoms): 36 s on one H200.", "DD-r²SCAN relaxation and search for lower states, in the DFT code, 3 runs (191 atoms): 39 to 50 s each on one H100.", "r²SCAN relaxation and search for lower states of the perfect supercell, in the DFT code (190 atoms): 118 s on 8 vCPUs (AMD EPYC).", "r²SCAN relaxation and search for lower states, in the DFT code, 3 runs (191 atoms): 144 to 319 s each on 8 vCPUs (AMD EPYC 9755, Intel Xeon)."]}